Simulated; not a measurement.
{"formula": "Sr2GeTe4", "space_group": "P2_1/m", "property": "Bader charges", "method": {"name": "r²SCAN+rVV10, with Bader's analysis of the density", "program": "our DFT code", "known_error": "In our tests on over 100 crystals, our DFT code's and VASP's mean charges of an element differed by 0.01 e in the median, and by about 0.3 e at most, in perchlorates, where our DFT code's match a calculation with all the electrons."}, "notes": ["A Bader charge is not an oxidation state: in a salt it's usually smaller, and in an alloy it also counts how the atoms share the space.", "Our own script averages the atoms' charges, and gives any maximum of the density on a bond between two like atoms of a non-metal or metalloid to those atoms.", "The values leave out spin–orbit coupling."], "caution": "The crystal's structure or ground state is in some doubt; see the notes after the results.", "values": {"mean_charges_e": {"Sr": 1.51, "Ge": 0.45, "Te": -0.87}, "mean_basin_volumes_Å3": {"Sr": 21.1, "Ge": 19.0, "Te": 45.5}}, "structure": {"cell": {"a": 7.56, "b": 7.584, "c": 8.889, "beta": 107.17}, "sites": [["Sr", "2e", 0.2446, 0.25, 0.0644], ["Sr", "2e", 0.235, 0.25, 0.5556], ["Ge", "2e", 0.769, 0.25, 0.1909], ["Te", "2e", 0.5938, 0.25, 0.4004], ["Te", "2e", 0.5863, 0.25, 0.8956], ["Te", "4f", 0, 0.0083, 0.7506]], "relaxed_in": "r²SCAN+rVV10", "starting_structure": "a guess, made by putting other elements into a known structure and scaling its cell"}, "ground_state": {"method": "r²SCAN+rVV10", "program": "our DFT code", "energy_above_hull_meV_per_atom": 73, "magnetic_order": "none"}, "notes_on_the_results": {"notes": ["The remaining notes are on the crystal's structure and ground state.", "Another structure of this formula, one built by analogy with a form of Sr₂GeSe₄, in space group Ama2, lies 39 meV per atom below the crystal.", "In r²SCAN+rVV10, a gap as narrow as this crystal's is often half the real one, or less."]}, "run_times": {"this_property": ["Our DFT code, r²SCAN+rVV10 single point with Bader charges (14 atoms, 80 k-points): 14 s on 16 vCPUs (AMD EPYC)."]}}